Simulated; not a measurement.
{"material": "P6₃mc AlN(0001)A on Pnnm InS(101)", "family": "junctions of semiconductors and insulators", "design": {"substrate": "InS", "film": "AlN", "fit": 1}, "method": "One abrupt interface between two stoichiometric slabs in vacuum, at 0 K, with the film strained to the substrate. Indices are on the axes of each space group's standard setting. Each crystal was relaxed beforehand in r²SCAN+rVV10 in VASP. The learned potential PET-MAD ranked its faces and endings, and with D3 chose the arrangement, and but for magnetic metals and some other magnets set the film's thinning and inner displacements and each slab's far face, which DFT holds as they are. r²SCAN+rVV10 in our DFT code (PAW, 480 eV, dipole correction) relaxed up to 6 Å on each side of the interface, and the same atoms of each slab alone, for up to three pairs of endings. The values are those of the pair with the highest work of separation less the cost of its two cuts, which is the potential's less what the bare slabs gain in DFT. Band edges are those of the unstrained bulk crystals in HSE06, plus any spin–orbit shift from r²SCAN in VASP, lined up by the atoms' potentials in each slab's middle, and followed to the interface along any field there.", "check_against_measurements": {"summary": "The valence offsets were compared with published measurements on 103 pairs, whatever face was measured, and the conduction offsets on 40, many of them derived from measured gaps. They were 0.91 and 0.93 eV off (root mean square). Half of the valence offsets were within 0.38 eV, but 19 missed by over 1 eV, and the worst by 3.9 eV. Sorted afterwards, those with a face that is said to be made neutral by a partly filled plane, or with a warning of a field, did no better than predicting no change, and those with a gap of over 6 eV were about 1.2 eV off. The work and the dipole are unchecked. About a fifth of the library was added after this comparison: most of its magnets, ordered alloys and semimetals, every crystal of over 24 atoms, and those with Pr, Nd or a noble gas.", "properties": {"valence offset": {"bar": "missed, with a mean error in a change of 0.92 eV, against a bar of 0.35 and 1.76 for predicting no change", "least_change_taken_as_resolved": "0.95 eV"}, "conduction offset": {"bar": "missed, with a mean error in a change of 0.70 eV, against a bar of 0.35 and 1.42 for predicting no change", "least_change_taken_as_resolved": "0.95 eV"}}}, "warnings": ["Nothing tests how far the two crystals would react in time, or whether this interface could be grown. Other faces, endings or oxygen contents can give very different values."], "caution": "Some of these results are doubtful; see the notes after them.", "substrate": {"formula": "InS", "space_group": "Pnnm", "lattice_lengths_A": [4.488, 10.7, 3.954], "face": "(101)", "cells_in_the_ending": 1, "outer_planes_before_relaxing": "In₂, S₄ at 0.4 Å, In₂ at 0.7 Å, In₂ at 3.0 Å", "on_the_relaxed_bare_face": "each element's outermost atom lies at a depth of 0.0 Å for S and 0.2 Å for In", "hse06_gap_eV": 1.89, "r2scan_rvv10_gap_without_spin_orbit_coupling_eV": 1.48, "spin_orbit_coupling_included": true, "bare_ionisation_energy_eV": 5.75, "bare_electron_affinity_eV": 3.86}, "film": {"formula": "AlN", "space_group": "P6_3mc", "lattice_lengths_A": [3.102, 3.102, 4.972], "face": "(0001)A", "cells_in_the_ending": 4, "outer_planes_before_relaxing": "Al₃, N₄ at 0.6 Å, Al₄ at 2.5 Å", "on_the_relaxed_bare_face": "each element's outermost atom lies at a depth of 0.0 Å for Al and 0.3 Å for N", "note": "The lattice lengths are the unstrained crystal's, and the bare levels the strained film's.", "hse06_gap_eV": 5.64, "r2scan_rvv10_gap_without_spin_orbit_coupling_eV": 4.88, "spin_orbit_coupling_included": false, "bare_ionisation_energy_eV": 5.6, "bare_electron_affinity_eV": -0.04}, "fit": "8 cells of AlN(0001)A on 1 of InS(101), with [11-20] along [10-1], in 64.0 Å² and 208 atoms; the film is strained by −0.4% and −3.6% in the plane and +1.1% along its normal", "values": {"valence_offset_eV": -1.33, "conduction_offset_eV": 2.43, "work_of_separation_J_per_m2": 2.48, "shortest_distance_across_A": 2.16, "interface_dipole_eV": -1.47, "alignment": "straddling (type I), with the lower conduction edge in InS and the higher valence edge in InS"}, "standard_errors": {"valence_offset_eV": 0.08, "conduction_offset_eV": 0.08, "interface_dipole_eV": 0.08}, "definitions": {"valence_offset_eV": "The film's valence edge less the substrate's.", "conduction_offset_eV": "The film's conduction edge less the substrate's.", "work_of_separation_J_per_m2": "The energy to part the interface into two relaxed slabs, with the film still strained.", "shortest_distance_across_A": "The shortest distance between an atom of the substrate and one of the film.", "interface_dipole_eV": "How far joining raises the film's levels against the substrate's, from where a common vacuum level puts them.", "standard_errors": "Rough allowances for tied endings, a field in a slab, charge in r²SCAN's bands or a semimetal's gap on the k-mesh. They aren't statistical, and leave out the method's own error."}, "search": ["the learned potential PET-MAD, with D3's dispersion, relaxed 32 placings of 2 pairs of endings, and has a work of separation of 2.54 J/m² for this one", "InS ends, before relaxing and in one cell of its face, in In₂, S₄ at 0.4 Å, In₂ at 0.7 Å, In₂ at 3.0 Å", "AlN(0001)A is made neutral by a partly filled outer plane, and ends, before relaxing and in 4 cells of its face, in Al₃, N₄ at 0.6 Å, Al₄ at 2.5 Å"], "other_endings": ["in the same DFT with AlN ending in N, Al₄ at 1.9 Å, N₄ at 2.5 Å, which ranks 0.91 J/m² behind: valence offset −1.23 eV, conduction offset +2.52 eV, dipole +1.30 eV and work of separation 1.84 J/m², with a bare ionisation energy of 8.28 eV for AlN and N–In nearest across (its joined cell's furthest atom, of S, moved 1.66 Å; less sure, for a field in a slab, next to no gap in the joined cell, states deep in a bare slab's gap, a rearranged joined cell and a rearranged bare slab)"], "bonding": "shortest distance across 2.16 Å (N–In, the film's atom first); contacts within 1.17 times their covalent radii and 0.7 Å of both atoms' shortest: N–In 9.4 per nm² at 2.16–2.17 Å, Al–S 6.3 per nm² at 2.31–2.33 Å, Al–In 3.1 per nm² at 2.76–2.95 Å", "structure": {"cell_A": [[5.981, 0.0, 0.0], [0.0, 10.7, 0.0], [0.0, 0.0, 57.6]], "symbols": "In In S S S S In In In In S S S S In In In In S S S S In In In In S S S S In In In In S S S S In In In In S S S S In In In In S S S S In In In In S S S S In In Al N N N N Al Al Al Al N N N N Al Al Al Al N N N N Al Al Al Al N N N N Al Al Al Al N N N N Al Al Al Al N N N N Al Al Al Al N N N N Al Al Al Al N N N N Al Al Al Al N N N N Al Al Al Al N N N N Al Al Al Al N N N N Al Al Al Al N N N N Al Al Al Al N N N N Al Al Al Al N N N N Al Al Al Al N N N N Al Al Al Al N N N N Al Al Al Al N N N N Al Al Al Al N N N N Al Al Al", "substrate_atoms": 64, "positions_from_the_learned_potential_A": [[0.28, 9.5, 6.84], [3.27, 6.56, 6.85], [0.6, 3.79, 6.6], [3.59, 1.56, 6.64], [0.74, 7.03, 6.71], [3.73, 9.03, 6.71], [1.13, 1.46, 7.01], [4.13, 3.9, 7.01], [3.43, 9.49, 9.25], [0.43, 6.56, 9.24], [3.76, 3.79, 9.61], [0.76, 1.57, 9.61], [3.87, 7.01, 9.61], [0.88, 9.04, 9.61], [4.21, 1.36, 9.9], [1.22, 4.0, 9.91], [0.69, 9.42, 12.17], [3.68, 6.62, 12.17], [1.05, 3.71, 12.49], [4.04, 1.64, 12.49], [1.17, 6.99, 12.6], [4.16, 9.06, 12.6], [1.53, 1.28, 12.91], [4.52, 4.07, 12.91], [4.06, 9.42, 15.14], [1.07, 6.62, 15.14], [4.41, 3.71, 15.45], [1.42, 1.64, 15.45], [4.54, 6.99, 15.56], [1.55, 9.06, 15.56], [4.9, 1.28, 15.88], [1.91, 4.07, 15.88], [1.44, 9.42, 18.11], [4.43, 6.62, 18.11], [1.8, 3.71, 18.42], [4.79, 1.64, 18.42], [1.93, 6.99, 18.53], [4.92, 9.06, 18.53], [2.28, 1.28, 18.85], [5.27, 4.07, 18.85], [4.81, 9.42, 21.07], [1.82, 6.62, 21.07], [5.17, 3.71, 21.39], [2.17, 1.64, 21.39], [5.29, 6.99, 21.5], [2.3, 9.06, 21.5], [5.65, 1.28, 21.81], [2.66, 4.07, 21.81], [2.2, 9.35, 24.1], [5.13, 6.66, 24.04], [2.42, 3.68, 24.36], [5.46, 1.6, 24.35], [2.63, 6.9, 24.38], [5.64, 9.11, 24.34], [2.96, 1.23, 24.85], [5.81, 4.04, 24.66], [5.62, 9.71, 26.8], [3.99, 7.29, 28.82], [0.08, 3.82, 27.21], [3.12, 1.84, 27.28], [0.17, 7.09, 27.25], [3.04, 9.1, 27.2], [1.04, 1.93, 28.78], [2.38, 5.48, 26.66], [2.52, 6.39, 51.0], [0.94, 0.22, 50.14], [5.51, 8.21, 49.91], [4.1, 0.22, 50.14], [2.52, 8.05, 50.15], [4.1, 7.33, 49.36], [5.51, 9.88, 49.36], [0.94, 7.33, 49.36], [2.52, 9.94, 49.74], [4.01, 7.26, 47.5], [5.51, 9.96, 47.5], [1.03, 7.26, 47.5], [2.52, 9.94, 47.71], [1.04, 0.14, 46.94], [5.51, 8.18, 46.92], [4.0, 0.15, 46.94], [2.52, 8.19, 46.94], [1.03, 0.16, 45.05], [5.51, 8.19, 45.05], [4.02, 0.16, 45.05], [2.52, 8.19, 45.05], [4.02, 7.28, 44.42], [5.51, 9.95, 44.42], [1.03, 7.28, 44.42], [2.52, 9.95, 44.42], [4.02, 7.27, 42.53], [5.51, 9.94, 42.53], [1.03, 7.27, 42.53], [2.52, 9.94, 42.53], [1.03, 0.16, 41.91], [5.51, 8.18, 41.91], [4.02, 0.16, 41.91], [2.52, 8.18, 41.91], [1.03, 0.16, 40.02], [5.51, 8.19, 40.02], [4.02, 0.16, 40.02], [2.52, 8.19, 40.02], [4.02, 7.28, 39.4], [5.51, 9.95, 39.4], [1.03, 7.28, 39.4], [2.52, 9.95, 39.4], [4.02, 7.27, 37.51], [5.51, 9.94, 37.51], [1.03, 7.27, 37.51], [2.52, 9.94, 37.51], [1.03, 0.16, 36.88], [5.51, 8.18, 36.88], [4.02, 0.16, 36.88], [2.52, 8.18, 36.88], [1.03, 0.16, 34.99], [5.51, 8.19, 34.99], [4.02, 0.16, 34.99], [2.52, 8.19, 34.99], [4.02, 7.27, 34.38], [5.52, 9.96, 34.38], [1.03, 7.28, 34.39], [2.52, 9.95, 34.38], [4.01, 7.26, 32.5], [5.53, 9.96, 32.47], [1.01, 7.26, 32.5], [2.53, 9.93, 32.49], [1.06, 0.17, 31.85], [5.49, 8.18, 31.9], [4.01, 0.16, 31.91], [2.51, 8.16, 31.87], [1.12, 0.12, 29.94], [5.49, 8.25, 30.04], [4.02, 0.16, 30.0], [2.42, 8.17, 30.01], [5.56, 9.98, 29.56], [0.93, 7.29, 29.44], [2.58, 9.88, 29.35], [5.52, 1.04, 51.0], [3.93, 5.57, 50.14], [2.52, 2.86, 49.91], [1.11, 5.57, 50.14], [5.51, 2.7, 50.15], [1.11, 1.98, 49.36], [2.52, 4.53, 49.36], [3.93, 1.98, 49.36], [5.51, 4.59, 49.74], [1.02, 1.91, 47.5], [2.52, 4.61, 47.5], [4.02, 1.91, 47.5], [5.51, 4.59, 47.71], [4.04, 5.49, 46.94], [2.52, 2.83, 46.92], [1.01, 5.5, 46.94], [5.51, 2.84, 46.94], [4.02, 5.51, 45.05], [2.52, 2.84, 45.05], [1.03, 5.51, 45.05], [5.51, 2.84, 45.05], [1.03, 1.93, 44.42], [2.52, 4.6, 44.42], [4.02, 1.93, 44.42], [5.51, 4.6, 44.42], [1.03, 1.92, 42.53], [2.52, 4.59, 42.53], [4.02, 1.92, 42.53], [5.51, 4.59, 42.53], [4.02, 5.51, 41.91], [2.52, 2.83, 41.91], [1.03, 5.51, 41.91], [5.51, 2.83, 41.91], [4.02, 5.51, 40.02], [2.52, 2.84, 40.02], [1.03, 5.51, 40.02], [5.51, 2.84, 40.02], [1.03, 1.93, 39.4], [2.52, 4.6, 39.4], [4.02, 1.93, 39.4], [5.51, 4.6, 39.4], [1.03, 1.92, 37.51], [2.52, 4.59, 37.51], [4.02, 1.92, 37.51], [5.51, 4.59, 37.51], [4.02, 5.51, 36.88], [2.52, 2.83, 36.88], [1.03, 5.51, 36.88], [5.51, 2.83, 36.88], [4.02, 5.51, 34.99], [2.52, 2.84, 34.99], [1.03, 5.51, 34.99], [5.51, 2.84, 34.99], [1.03, 1.93, 34.38], [2.53, 4.6, 34.38], [4.02, 1.93, 34.38], [5.51, 4.6, 34.38], [1.02, 1.92, 32.49], [2.54, 4.61, 32.47], [4.01, 1.92, 32.49], [5.51, 4.58, 32.47], [4.04, 5.52, 31.85], [2.5, 2.83, 31.88], [1.02, 5.51, 31.91], [5.52, 2.81, 31.85], [4.09, 5.46, 29.93], [2.53, 2.9, 30.01], [1.02, 5.51, 29.98], [5.44, 2.81, 29.97], [2.55, 4.63, 29.54], [3.95, 1.92, 29.43], [5.55, 4.54, 29.36]], "relaxed_positions_A": [[0.28, 9.5, 6.84], [3.27, 6.56, 6.85], [0.6, 3.79, 6.6], [3.59, 1.56, 6.64], [0.74, 7.03, 6.71], [3.73, 9.03, 6.71], [1.13, 1.46, 7.01], [4.13, 3.9, 7.01], [3.43, 9.49, 9.25], [0.43, 6.56, 9.24], [3.76, 3.79, 9.61], [0.76, 1.57, 9.61], [3.87, 7.01, 9.61], [0.88, 9.04, 9.61], [4.21, 1.36, 9.9], [1.22, 4.0, 9.91], [0.69, 9.42, 12.17], [3.68, 6.62, 12.17], [1.05, 3.71, 12.49], [4.04, 1.64, 12.49], [1.17, 6.99, 12.6], [4.16, 9.06, 12.6], [1.53, 1.28, 12.91], [4.52, 4.07, 12.91], [4.06, 9.42, 15.14], [1.07, 6.62, 15.14], [4.41, 3.71, 15.45], [1.42, 1.64, 15.45], [4.54, 6.99, 15.56], [1.55, 9.06, 15.56], [4.9, 1.28, 15.88], [1.91, 4.07, 15.88], [1.44, 9.42, 18.11], [4.43, 6.62, 18.11], [1.8, 3.71, 18.42], [4.79, 1.64, 18.42], [1.93, 6.99, 18.53], [4.92, 9.06, 18.53], [2.28, 1.28, 18.85], [5.27, 4.07, 18.85], [4.81, 9.42, 21.07], [1.82, 6.62, 21.07], [5.17, 3.71, 21.39], [2.17, 1.64, 21.39], [5.29, 6.99, 21.5], [2.3, 9.06, 21.5], [5.65, 1.28, 21.81], [2.66, 4.07, 21.81], [2.19, 9.35, 24.07], [5.11, 6.67, 24.04], [2.44, 3.68, 24.35], [5.48, 1.61, 24.35], [2.6, 6.89, 24.4], [5.62, 9.11, 24.32], [2.98, 1.23, 24.82], [5.83, 4.05, 24.64], [5.63, 9.73, 26.78], [3.99, 7.28, 28.82], [0.11, 3.85, 27.21], [3.13, 1.86, 27.27], [0.18, 7.12, 27.24], [3.07, 9.12, 27.21], [1.04, 1.92, 28.78], [2.37, 5.51, 26.68], [2.52, 6.39, 51.03], [0.94, 0.22, 50.17], [5.51, 8.21, 49.94], [4.1, 0.22, 50.16], [2.52, 8.05, 50.18], [4.1, 7.33, 49.38], [5.51, 9.87, 49.39], [0.94, 7.33, 49.39], [2.52, 9.94, 49.76], [4.01, 7.26, 47.53], [5.51, 9.95, 47.53], [1.03, 7.26, 47.53], [2.52, 9.93, 47.73], [1.04, 0.14, 46.96], [5.51, 8.18, 46.94], [4.0, 0.14, 46.97], [2.52, 8.19, 46.96], [1.03, 0.16, 45.07], [5.51, 8.19, 45.07], [4.02, 0.16, 45.07], [2.52, 8.19, 45.07], [4.02, 7.27, 44.45], [5.51, 9.95, 44.45], [1.03, 7.27, 44.45], [2.52, 9.95, 44.45], [4.02, 7.26, 42.56], [5.51, 9.94, 42.56], [1.03, 7.26, 42.56], [2.52, 9.94, 42.56], [1.03, 0.15, 41.94], [5.51, 8.18, 41.94], [4.02, 0.15, 41.94], [2.52, 8.18, 41.94], [1.03, 0.16, 40.05], [5.51, 8.19, 40.05], [4.02, 0.16, 40.05], [2.52, 8.19, 40.05], [4.02, 7.27, 39.42], [5.51, 9.95, 39.42], [1.03, 7.27, 39.42], [2.52, 9.95, 39.42], [4.02, 7.26, 37.53], [5.51, 9.94, 37.53], [1.03, 7.26, 37.53], [2.52, 9.94, 37.53], [1.03, 0.15, 36.91], [5.51, 8.18, 36.91], [4.02, 0.15, 36.91], [2.52, 8.18, 36.91], [1.03, 0.16, 35.02], [5.51, 8.19, 35.02], [4.02, 0.16, 35.02], [2.52, 8.19, 35.02], [4.01, 7.27, 34.4], [5.52, 9.95, 34.39], [1.02, 7.27, 34.4], [2.52, 9.95, 34.39], [4.0, 7.26, 32.51], [5.53, 9.96, 32.5], [1.0, 7.26, 32.52], [2.53, 9.93, 32.51], [1.06, 0.17, 31.86], [5.49, 8.18, 31.9], [4.02, 0.15, 31.91], [2.51, 8.16, 31.87], [1.11, 0.11, 29.95], [5.49, 8.25, 30.04], [4.02, 0.16, 30.01], [2.42, 8.16, 30.02], [5.55, 9.99, 29.52], [0.93, 7.29, 29.44], [2.58, 9.88, 29.36], [5.51, 1.04, 51.03], [3.93, 5.57, 50.17], [2.52, 2.86, 49.94], [1.11, 5.57, 50.16], [5.51, 2.7, 50.18], [1.11, 1.98, 49.38], [2.52, 4.52, 49.39], [3.93, 1.98, 49.39], [5.51, 4.59, 49.76], [1.02, 1.91, 47.53], [2.52, 4.6, 47.53], [4.02, 1.91, 47.53], [5.51, 4.58, 47.73], [4.03, 5.49, 46.96], [2.52, 2.83, 46.94], [1.01, 5.49, 46.97], [5.51, 2.84, 46.96], [4.02, 5.51, 45.07], [2.52, 2.84, 45.07], [1.03, 5.51, 45.07], [5.51, 2.84, 45.07], [1.03, 1.92, 44.45], [2.52, 4.6, 44.45], [4.02, 1.92, 44.45], [5.51, 4.6, 44.45], [1.03, 1.91, 42.56], [2.52, 4.59, 42.56], [4.02, 1.91, 42.56], [5.51, 4.59, 42.56], [4.02, 5.5, 41.94], [2.52, 2.83, 41.94], [1.03, 5.5, 41.94], [5.51, 2.83, 41.94], [4.02, 5.51, 40.05], [2.52, 2.84, 40.05], [1.03, 5.51, 40.05], [5.51, 2.84, 40.05], [1.03, 1.92, 39.42], [2.52, 4.6, 39.42], [4.02, 1.92, 39.42], [5.51, 4.6, 39.42], [1.03, 1.91, 37.53], [2.52, 4.59, 37.53], [4.02, 1.91, 37.53], [5.51, 4.59, 37.53], [4.02, 5.5, 36.91], [2.52, 2.83, 36.91], [1.03, 5.5, 36.91], [5.51, 2.83, 36.91], [4.02, 5.51, 35.02], [2.52, 2.84, 35.02], [1.03, 5.51, 35.02], [5.51, 2.84, 35.02], [1.02, 1.92, 34.39], [2.52, 4.6, 34.39], [4.02, 1.92, 34.39], [5.51, 4.59, 34.39], [1.02, 1.91, 32.51], [2.53, 4.6, 32.5], [4.01, 1.91, 32.51], [5.52, 4.57, 32.5], [4.04, 5.51, 31.86], [2.5, 2.83, 31.88], [1.02, 5.5, 31.91], [5.51, 2.8, 31.85], [4.08, 5.45, 29.95], [2.53, 2.9, 30.02], [1.02, 5.51, 30.0], [5.44, 2.81, 29.98], [2.54, 4.63, 29.49], [3.95, 1.92, 29.43], [5.55, 4.54, 29.37]], "largest_force_eV_per_A": 0.068}, "notes_on_the_results": {"warnings": ["The slab of AlN carries a field, by which its levels are put 0.55 eV higher at the interface than in its middle. The values are less sure for that.", "Alone, the slab of AlN has states deep in its gap, as a face that isn't fully reconstructed does. Its bare levels, the dipole and the work may therefore be far from a real surface's, and so may the line-up where the crystals hardly bond.", "The joined cell has rearranged, moving an atom of In in InS by 2.4 Å, and another search could end elsewhere."]}, "run_times": ["structure search with the learned potential PET-MAD and D3 (208 atoms): 1,114 s on 16 vCPUs (AMD EPYC).", "r²SCAN+rVV10 potentials and edges of a bulk crystal in our DFT code, 2 runs (4 to 8 atoms): 4 to 10 s each on 16 vCPUs (AMD EPYC, Intel Xeon).", "HSE06 band edges of a bulk crystal in our DFT code, 2 runs (4 to 8 atoms): 8 s each on 16 vCPUs (AMD EPYC, Intel Xeon).", "r²SCAN+rVV10 relaxation of a slab in our DFT code, 5 runs (64 to 208 atoms): 91 to 903 s each on 16 vCPUs (AMD EPYC).", "r²SCAN+rVV10 single point of a slab in our DFT code, 5 runs (64 to 208 atoms): 33 to 269 s each on 16 vCPUs (AMD EPYC)."]}